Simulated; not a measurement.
{"property": "cleavage", "host": "ZrO2", "host_structure": "polar orthorhombic", "plane": "(1 0 0)", "series": ["The cleavage of polar orthorhombic ZrO2", "The cleavage of polar orthorhombic crystals on (1 0 0)"], "definition": "The work of separation is the energy to part the crystal at a cut, per unit area, and so is the sum of the two new faces' energies. The rigid one moves the two sides apart with no atom relaxed, and the traction is its slope with the opening. The cut is the one with the lowest relaxed work that was found in the plane's own cell, and the lowest work also counts any wider cell that was searched. Griffith's toughness is the stress intensity at which a sharp mode-I crack on this plane releases the lowest work, by anisotropic elasticity in plane strain. It is given as a range over the directions of the crack's front. It leaves out lattice trapping and plastic flow, so a ductile metal's real toughness is far higher. The z axis is the plane's normal, so a slab's upper face is (1 0 0).", "method": "r²SCAN in VASP 6.6.1 (a patched build), on 36 atoms that are 15.9 Å thick, in a cell of 5.07 × 5.10 Å, with about 12.5 Å of vacuum once they're apart. The learned potential PET-MAD ranked 21 cuts of the plane's own cell, and searched the lowest for other forms, in 158 relaxations from shakes and bursts of heat. It searched 3 doubled cells likewise, for reconstructions and stepped cuts, in 3380 more. r²SCAN then relaxed the starts that are listed, and every value and structure here is DFT's. No atom was added or removed, and a reconstruction of a longer period would be missed. Forms in which N or O pairs as in a molecule were left out, where there was any other. Proposed forms in which a layer peels off were left out, since in a metastable crystal they begin another phase. So were clean faces on which the search's heat or hard shakes had put an atom on another element's site, or sunk one metal below another, which takes diffusion. The slab's middle, with 10 of its atoms, was held as in the crystal. The rest was relaxed on 8 k-points, and the energy is on 25 k-points, with Gaussian smearing of 0.07 eV and, where its faces differ, a dipole correction. A relaxation had that only if the slab has a gap and its two vacuum levels differ by over 1 eV. The closed cell has the same points in the plane, and its cut was opened by lengthening its third vector. All values are from plane waves to 600 eV and the PAW datasets Zr_sv_GW and O_GW_new. Stresses were corrected for the basis's Pulay stress. Moments, parallel on each face, were tried on the atoms that lose bonds, in the rigid cut and in any low slab with a gap under 0.6 eV. A magnetic state is given if it's over 4 meV lower, so where moments are just setting in, a traction can be too high by a few per cent of the peak. PBEsol and r²SCAN+rVV10 repeated the key energies, and the traction at r²SCAN's peak, as single points on its structures, strained to their own lattices, but for r²SCAN+rVV10, which is on r²SCAN's. HSE06 repeated the relaxed work on the unstrained structures and 9 k-points, with r²SCAN's change to the finer mesh added. The other functionals had the starting moments of r²SCAN's magnetic states, and tried no others. Bader's charges are from critic2. Neighbours are listed out to 2.49 Å, or to 1.22 times the nearest one's distance if that is more, and gaps are those on the k-mesh. There is no spin–orbit coupling, zero-point motion or temperature.", "known_errors": "On the cases calculated so far, the main method missed its check against published measurements, most of them taken from abstracts or at second hand: Griffith's toughness was off by 31% (0.18 MPa√m) at the median of 37 measured planes of brittle crystals, and too low in 25, and the order was right in 92% of the pairs whose measurements differ by over 30%. The plane of lowest toughness was one that is seen to cleave most readily in 36 of 47 crystals. In a sample of planes, a finer k-mesh or a thicker slab moved the work by under 1%, but by 3% where a face reconstructs deeply. Single points in a second code, our DFT code, on the same structures gave most works within 2%, and all within about 4%. With dispersion a slab still attracts its images: twice the vacuum raised such functionals' works by up to 0.013 J/m², which is 3% of a layered crystal's. A harder search of the wider cells was then added wherever a wider form competes, except in metallic elements, but such a plane may have a still lower one. The traction is that of the cut of the lowest rigid work, and on the learned potential another cut's peak is over 10% lower in 4% of planes.", "doubts": ["Some of these results are doubtful; see the notes after them."], "rigid_work_of_separation_J_per_m2": {"r2SCAN": 4.35, "PBEsol": 4.11, "r2SCAN+rVV10": 4.83}, "relaxed_work_of_separation_J_per_m2": {"r2SCAN": 3.05, "PBEsol": 2.95, "r2SCAN+rVV10": 3.56, "HSE06": 2.81}, "relaxed_work_of_separation_in_a_wider_cell_J_per_m2": {"r2SCAN": 3.01, "PBEsol": 2.9, "r2SCAN+rVV10": 3.52, "HSE06": null}, "agreement_on_the_lowest_work": "The methods span 0.62 J/m², or 20% of their mean size.", "peak_traction_GPa": {"r2SCAN": 34.1, "PBEsol": 33.3, "r2SCAN+rVV10": 35.6}, "agreement_on_the_traction": "The methods span 2.3 GPa, or 7% of their mean size.", "opening_at_the_peak_r2SCAN_ang": 0.5, "Griffith_toughness_r2SCAN_MPa_sqrt_m": [0.93, 0.98], "stiffness_along_the_normal_r2SCAN_GPa": 358, "cut": {"bonds_broken_in_the_cell": "2 Zr–O of 2.16 Å, 2 Zr–O of 2.26 Å, 2 Zr–O of 2.27 Å, 2 O–O of 2.56 Å", "outermost_atoms": "1 O on both faces", "gap_between_its_atomic_planes_ang": 0.21, "bonds_broken_per_nm2": 30.9, "rigid_work_per_broken_bond_r2SCAN_eV": 0.88}, "perfect_crystal_r2SCAN": {"space_group": "Pca2_1 (29)", "conventional_cell_to_which_the_indices_refer": {"a_ang": 5.286, "b_ang": 5.073, "c_ang": 5.098}, "gap_eV": 4.39, "atoms": [{"element": "O", "neighbours_ang": "1 Zr at 2.129, 1 Zr at 2.143, 2 Zr at 2.265, 1 O at 2.543, 2 O at 2.558", "bader_charge_e": -1.35}, {"element": "O", "neighbours_ang": "1 Zr at 2.038, 2 Zr at 2.160", "bader_charge_e": -1.33}, {"element": "Zr", "neighbours_ang": "1 O at 2.038, 1 O at 2.129, 1 O at 2.143, 2 O at 2.160, 2 O at 2.265", "bader_charge_e": 2.68}]}, "rigid_opening_r2SCAN": {"columns": ["opening_ang", "energy_J_per_m2", "traction_GPa", "gap_eV"], "rows": ["0 | 0.0 | -0.03 | 4.4", "0.15 | 0.163 | 19.9 | 4.35", "0.3 | 0.548 | 30.2 | 4.08", "0.45 | 1.035 | 33.9 | 3.85", "0.5 | 1.205 | 34.1 | 3.79", "0.6 | 1.543 | 33.4 | 3.7", "0.8 | 2.173 | 29.3 | 3.59", "1.05 | 2.818 | 22.4 | 3.55", "1.4 | 3.442 | 13.8 | 3.56", "1.9 | 3.925 | 6.51 | 3.47", "2.6 | 4.205 | 2.31 | 3.42", "3.6 | 4.323 | 0.54 | 3.38", "apart | 4.35 | – | 3.38"]}, "starts_on_the_coarser_mesh_r2SCAN": [{"start": "the rigid cut", "cut": {"bonds_broken_in_the_cell": "2 Zr–O of 2.04 Å, 2 Zr–O of 2.16 Å, 2 Zr–O of 2.26 Å, 2 Zr–O of 2.27 Å, 2 O–O of 2.56 Å", "outermost_atoms": "1 O on both faces", "shape": "the sides interlock by 1.23 Å"}, "work_J_per_m2": 3.05, "ended": "with atoms on other sites"}, {"start": "the rigid cut", "cut": {"bonds_broken_in_the_cell": "1 Zr–O of 2.04 Å, 1 Zr–O of 2.13 Å, 1 Zr–O of 2.14 Å, 2 Zr–O of 2.16 Å, 1 Zr–O of 2.26 Å, 1 Zr–O of 2.27 Å", "outermost_atoms": "1 O on both faces", "shape": "the sides interlock by 0.72 Å"}, "work_J_per_m2": 3.84, "ended": "with atoms on other sites"}, {"start": "the rigid cut", "work_J_per_m2": 3.05, "ended": "as the one given"}, {"start": "another start's end, with its atoms renumbered", "work_J_per_m2": 3.05}, {"start": "another start's end, with its atoms renumbered", "work_J_per_m2": 3.85}, {"start": "the potential's lowest", "work_J_per_m2": 3.05}, {"start": "a shake of the best", "work_J_per_m2": 3.05}, {"start": "the potential's lowest", "cells": 2, "cut": "another, which is stepped", "work_J_per_m2": 3.01, "ended": "as the one given"}, {"start": "the potential's lowest", "cells": 2, "work_J_per_m2": 3.01}, {"start": "a shake of the best", "cells": 2, "cut": "another, which is stepped", "work_J_per_m2": 3.01}], "relaxed_slab_r2SCAN": {"slab_gap_eV": 4.04, "ionisation_energy_of_the_highest_filled_level_which_may_be_a_surface_state_eV": 7.53, "outermost_atoms_of_either_face": [{"element": "O", "depth_ang": 0.0, "moved_outwards_ang": -0.15, "moved_sideways_ang": 0.21, "neighbours_ang": "1 Zr at 1.986, 1 Zr at 2.058", "bader_charge_e": -1.26}, {"element": "O", "depth_ang": 0.19, "moved_outwards_ang": 0.17, "moved_sideways_ang": 0.52, "neighbours_ang": "1 Zr at 1.999, 1 Zr at 2.065", "bader_charge_e": -1.28}, {"element": "Zr", "depth_ang": 0.94, "moved_outwards_ang": -0.04, "moved_sideways_ang": 0.03, "neighbours_ang": "2 O at 1.982, 1 O at 2.036, 1 O at 2.065, 1 O at 2.361", "bader_charge_e": 2.59}, {"element": "Zr", "depth_ang": 1.1, "moved_outwards_ang": 0.13, "moved_sideways_ang": 0.08, "neighbours_ang": "1 O at 1.999, 1 O at 2.025, 1 O at 2.058, 1 O at 2.101, 1 O at 2.308, 1 O at 2.366", "bader_charge_e": 2.62}, {"element": "O", "depth_ang": 1.8, "moved_outwards_ang": -0.03, "moved_sideways_ang": 0.27, "neighbours_ang": "1 Zr at 1.979, 1 Zr at 2.025, 1 Zr at 2.284", "bader_charge_e": -1.32}], "structure": {"cell_ang": [[5.073, 0.0, 0.0], [0.0, 5.098, 0.0], [0.0, 0.0, 28.1]], "atoms_ang": ["O -2.560 -2.520 6.402", "O -5.045 -0.129 6.589", "Zr -3.753 -3.801 7.338", "Zr -1.297 -1.320 7.497", "O -0.200 -2.871 8.199", "O -2.625 0.009 8.439", "O -2.639 -2.554 9.005", "O -0.233 -0.406 9.330", "Zr -1.321 -3.823 9.946", "Zr -3.736 -1.297 10.236", "O -4.754 -3.045 10.836", "O -2.372 -0.003 11.236", "O -2.359 -2.558 11.587", "O -4.728 -0.549 12.041", "Zr -3.721 -3.819 12.588", "Zr -1.352 -1.270 12.911", "O -0.344 -3.098 13.459", "O -2.721 -0.001 13.964", "O -2.721 -2.551 14.179", "O -0.344 -0.549 14.684", "Zr -1.352 -3.819 15.231", "Zr -3.721 -1.270 15.554", "O -4.728 -3.098 16.102", "O -2.359 -0.009 16.556", "O -2.372 -2.552 16.907", "O -4.754 -0.496 17.307", "Zr -3.736 -3.846 17.907", "Zr -1.321 -1.274 18.196", "O -0.233 -2.955 18.813", "O -2.639 -0.005 19.138", "O -2.625 -2.540 19.704", "O -0.200 -0.322 19.943", "Zr -1.297 -3.869 20.645", "Zr -3.753 -1.252 20.805", "O -5.045 -2.678 21.553", "O -2.560 0.030 21.741"]}}, "slab_in_the_wider_cell_r2SCAN": {"cell": "7.19 × 7.19 Å", "sort": "a reconstruction of the same cut, though it was reached from a stepped one", "slab_gap_eV": 4.14, "ionisation_energy_of_the_highest_filled_level_which_may_be_a_surface_state_eV": {"upper_face": 7.58, "lower_face": 7.51}, "outermost_atoms_of_the_upper_face": [{"element": "O", "depth_ang": 0.0, "neighbours_ang": "1 Zr at 1.996, 1 Zr at 2.063", "bader_charge_e": -1.27}, {"element": "O", "depth_ang": 0.01, "neighbours_ang": "1 Zr at 1.996, 1 Zr at 2.045", "bader_charge_e": -1.27}, {"element": "O", "depth_ang": 0.04, "neighbours_ang": "1 Zr at 1.991, 1 Zr at 2.041", "bader_charge_e": -1.28}, {"element": "O", "depth_ang": 0.14, "neighbours_ang": "1 Zr at 1.995, 1 Zr at 2.071", "bader_charge_e": -1.29}, {"element": "Zr", "depth_ang": 0.94, "neighbours_ang": "1 O at 1.996, 2 O at 2.039, 1 O at 2.125, 1 O at 2.140", "bader_charge_e": 2.62}], "outermost_atoms_of_the_lower_face": [{"element": "O", "depth_ang": 0.0, "neighbours_ang": "1 Zr at 1.997, 1 Zr at 2.063", "bader_charge_e": -1.27}, {"element": "O", "depth_ang": 0.01, "neighbours_ang": "1 Zr at 1.997, 1 Zr at 2.044", "bader_charge_e": -1.27}, {"element": "O", "depth_ang": 0.05, "neighbours_ang": "1 Zr at 1.991, 1 Zr at 2.041", "bader_charge_e": -1.28}, {"element": "O", "depth_ang": 0.15, "neighbours_ang": "1 Zr at 1.995, 1 Zr at 2.072", "bader_charge_e": -1.29}, {"element": "Zr", "depth_ang": 0.93, "neighbours_ang": "1 O at 1.997, 2 O at 2.040, 1 O at 2.120, 1 O at 2.144", "bader_charge_e": 2.62}], "structure": {"cell_ang": [[5.073, -5.098, 0.0], [5.073, 5.098, 0.0], [0.0, 0.0, 29.1]], "atoms_ang": ["O -2.488 -2.404 7.145", "O 4.777 -3.027 11.565", "O -2.716 -0.013 11.972", "O 2.344 -0.017 11.955", "O -2.708 -2.562 12.311", "O 2.940 -3.043 7.152", "O 0.392 -0.490 7.194", "O 4.872 -0.178 7.294", "Zr -1.367 -3.760 8.090", "Zr 4.173 -4.371 8.096", "Zr -3.881 -1.294 8.186", "Zr 1.756 -1.727 8.075", "O -4.774 -2.981 8.856", "O 0.324 -2.962 8.836", "O -2.465 -0.104 9.170", "O 2.639 -0.094 9.148", "O -2.353 -2.665 9.744", "O 2.651 -2.590 9.792", "O -4.835 -0.470 10.036", "O 0.035 -0.265 9.954", "Zr -3.766 -3.855 10.646", "Zr 1.316 -3.864 10.655", "Zr -1.379 -1.308 10.965", "Zr 3.721 -1.304 10.978", "O -0.298 -3.042 11.539", "O 4.774 -3.055 16.880", "O -2.699 0.000 17.268", "O 2.379 -0.005 17.249", "O -2.710 -2.555 17.630", "O 2.367 -2.566 12.326", "O -0.344 -0.549 12.761", "O 4.728 -0.549 12.761", "Zr -1.352 -3.819 13.308", "Zr 3.721 -3.819 13.308", "Zr -3.721 -1.270 13.631", "Zr 1.352 -1.270 13.631", "O -4.728 -3.098 14.179", "O 0.344 -3.098 14.179", "O -2.352 -0.001 14.684", "O 2.721 -0.001 14.684", "O -2.352 -2.551 14.899", "O 2.721 -2.551 14.899", "O -4.728 -0.549 15.404", "O 0.344 -0.549 15.404", "Zr -3.721 -3.819 15.951", "Zr 1.352 -3.819 15.951", "Zr -1.352 -1.270 16.274", "Zr 3.721 -1.270 16.274", "O -0.310 -3.036 16.848", "O 5.468 -3.023 22.395", "O -2.487 0.145 22.439", "O 2.935 -0.478 22.427", "O -0.190 -2.714 22.295", "O 2.373 -2.552 17.613", "O -0.289 -0.466 18.041", "O 4.788 -0.447 18.011", "Zr -1.347 -3.841 18.614", "Zr 3.700 -3.847 18.631", "Zr -3.769 -1.301 18.931", "Zr 1.312 -1.308 18.920", "O -5.033 -2.799 19.646", "O 0.239 -3.002 19.557", "O -2.357 -0.116 19.837", "O 2.644 -0.035 19.783", "O -2.428 -2.642 20.436", "O 2.615 -2.649 20.418", "O -4.780 -0.415 20.723", "O 0.316 -0.399 20.742", "Zr -3.325 -4.265 21.504", "Zr 1.197 -3.836 21.401", "Zr -1.365 -1.208 21.494", "Zr 4.175 -1.808 21.491"]}}, "notes_on_the_results": {"doubts": ["The wider slab's relaxation reaches its held middle, whose bonds changed by up to 2.9% and whose forces reach 0.7 eV/Å. So a thicker slab may give a lower work.", "HSE06 gave no result in the wider cell. Its run crashed, or ran out of time or memory."]}, "run_times": ["r²SCAN relaxation of the crystal, in VASP (12 atoms): 306 s on 32 vCPUs (AMD EPYC).", "a search of cuts and their faces on the learned potential PET-MAD (36 atoms): 467 s on 16 vCPUs (AMD EPYC).", "r²SCAN relaxation of a slab, in VASP, 9 runs (36 to 72 atoms): 525 to 5,499 s each on 32 vCPUs (AMD EPYC, Intel Xeon).", "r²SCAN relaxation of a slab, from a shake, in VASP, 2 runs (36 to 72 atoms): 1,820 to 3,789 s each on 32 vCPUs (AMD EPYC).", "r²SCAN single point of a slab, in VASP, 10 runs (36 to 72 atoms): 184 to 3,142 s each on 32 vCPUs (AMD EPYC, Intel Xeon).", "r²SCAN single point of the closed cell, in VASP, 2 runs (36 atoms): 82 to 189 s each on 32 vCPUs (AMD EPYC, Intel Xeon).", "r²SCAN single point of a partly opened cut, in VASP, 11 runs (36 atoms): 186 to 410 s each on 32 vCPUs (AMD EPYC, Intel Xeon).", "PBEsol relaxation of the crystal, in VASP (12 atoms): 161 s on 32 vCPUs (AMD EPYC).", "PBEsol single point of the closed cell, in VASP (36 atoms): 128 s on 32 vCPUs (AMD EPYC).", "PBEsol single point of a slab, in VASP, 4 runs (36 to 72 atoms): 350 to 1,647 s each on 32 vCPUs (AMD EPYC, Intel Xeon).", "PBEsol single point of a partly opened cut, in VASP (36 atoms): 152 s on 32 vCPUs (AMD EPYC).", "r²SCAN+rVV10 single point of the closed cell, in VASP (36 atoms): 143 s on 32 vCPUs (AMD EPYC).", "r²SCAN+rVV10 single point of a slab, in VASP, 4 runs (36 to 72 atoms): 465 to 2,357 s each on 32 vCPUs (AMD EPYC, Intel Xeon).", "r²SCAN+rVV10 single point of a partly opened cut, in VASP (36 atoms): 205 s on 32 vCPUs (Intel Xeon).", "HSE06 single point of the closed cell, in VASP (36 atoms): 3,556 s on 32 vCPUs (AMD EPYC).", "HSE06 single point of a slab, in VASP, 2 runs (36 to 72 atoms): 6,120 to 31,570 s each on 32 vCPUs (AMD EPYC, Intel Xeon).", "a search of faces in a wider cell on the learned potential PET-MAD, 6 runs (72 atoms): 1,688 to 7,781 s each on 16 vCPUs (AMD EPYC).", "a single point, in VASP, with no result as it passed its time limit: 36,004 s on 32 vCPUs (AMD EPYC).", "r²SCAN phonons and stiffness of the unstrained crystal, in VASP (24 atoms): 2,565 s on 32 vCPUs (AMD EPYC)."]}